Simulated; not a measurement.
{"formula": "LaPtF7", "space_group": "P2_1/c", "property": "elastic stiffness", "method": {"name": "r²SCAN, from the stresses under strains of about 1% with the atoms relaxed, at 0 K", "program": "dft", "known_error": "In our tests of r²SCAN on semiconductors and insulators without moments, the bulk modulus was typically 6% from the measured one (167 crystals), and the shear modulus 4%, mostly too high (57)."}, "notes": ["The constants are the independent ones, in Voigt's notation, with x along a and y in the plane of a and b.", "The first three moduli are a polycrystal's, as Hill's means of Reuss's and Voigt's bounds, and they give the sound speeds and the Debye temperature. The hydrostatic bulk modulus is a single crystal's, in the limit of zero pressure. The minimum conductivity is Cahill's estimate of what vibrations alone would carry in the same solid fully disordered, at high temperature, and isn't the crystal's.", "An elastically stable crystal can still have unstable vibrations.", "The values leave out spin–orbit coupling.", "The remaining notes are on the crystal's structure and ground state.", "In our tests on compounds of Rh, Ir, Pd, Pt or Au with oxygen or a halogen, the gap in r²SCAN was typically 30 to 50% narrower than HSE06's, which may itself be too wide.", "With spin–orbit coupling a gap in r²SCAN is usually too narrow, so it needn't be nearer the real one than the gap without."], "caution": "Some of these results are doubtful; see the notes after them.", "values": {"bulk_modulus_GPa": 40.7, "shear_modulus_GPa": 22.6, "young_modulus_GPa": 57.2, "poisson_ratio": 0.27, "elastically_stable": true, "elastic_constants_GPa": {"C11": 84.8, "C12": 25.1, "C13": 40.0, "C22": 42.5, "C23": 32.4, "C33": 71.8, "C44": 44.5, "C55": 36.4, "C66": 28.3, "C15": 20.4, "C25": -11.4, "C35": 3.4, "C46": -18.6}, "density_g_per_cm3": 5.46, "hydrostatic_bulk_modulus_GPa": 37.5, "bulk_modulus_bounds_GPa": [37.5, 43.8], "shear_modulus_bounds_GPa": [16.6, 28.6], "universal_anisotropy_index": 3.8, "bulk_over_shear_modulus": 1.8, "young_moduli_along_x_y_z_GPa": [45.1, 19.7, 40.2], "linear_compressibilities_along_x_y_z_per_TPa": [3.44, 20.8, 2.4], "longitudinal_sound_speed_km_per_s": 3.6, "transverse_sound_speed_km_per_s": 2.03, "mean_sound_speed_km_per_s": 2.26, "debye_temperature_K": 269, "minimum_lattice_thermal_conductivity_W_per_m_K": 0.68}, "structure": {"cell": {"a": 9.257, "b": 5.623, "c": 12.416, "beta": 118.45}, "sites": [["La", "4e", 0.1896, 0.2387, 0.2637], ["Pt", "4e", 0.2732, 0.7441, 0.0421], ["F", "4e", 0.0353, 0.7429, 0.9519], ["F", "4e", 0.0376, 0.608, 0.7303], ["F", "4e", 0.2608, 0.5644, 0.1707], ["F", "4e", 0.2717, 0.0337, 0.1262], ["F", "4e", 0.2799, 0.0495, 0.4624], ["F", "4e", 0.2893, 0.5728, 0.4159], ["F", "4e", 0.489, 0.2364, 0.3645]], "relaxed_in": "r²SCAN", "starting_structure": "a guess, made by putting other elements into another crystal's structure, and relaxing or resizing it with learned potentials"}, "ground_state": {"method": "r²SCAN", "program": "dft", "energy_above_hull_meV_per_atom": 0, "magnetic_order": "none"}, "notes_on_the_results": {"notes": ["The crystal is so anisotropic that its polycrystal's shear modulus, and what follows from that, is only a rough guide.", "The remaining notes are on the crystal's structure and ground state.", "The ground state's band edges weren't searched for again with spin–orbit coupling, so its gap with that may be too wide."]}, "run_times": {"this_property": ["r²SCAN relaxation in a fixed cell for the elastic constants, 9 runs (36 atoms, 36 k-points): from 32 s (3 steps) to 96 s (5 steps) on 16 vCPUs, summing to 9.3 min."]}}